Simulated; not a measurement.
{"formula": "Mg2NbRh4In", "space_group": "P4/mmm", "property": "orbital make-up of the electronic states", "method": {"name": "r²SCAN, with Löwdin's projections of the states", "program": "our DFT code", "known_error": "In our tests on 61 crystals, our DFT code and VASP agreed within 0.05 eV on a centre and 1 point on a share nine times in ten, but another choice of orbitals often changes a share by 10 to 60% of itself, and typically moves a centre by 0.1 eV, or by 0.3 for an early metal's d and 0.7 for a metal's p."}, "notes": ["Our DFT code projects the states on free atoms' orbitals, made orthogonal by Löwdin's method, and our own script averages over energy, so counts and shares are approximate.", "A shell's centre is the mean energy of the middle 80% of its filled states, over all its element's atoms, and its marks are the means around their 10% and 90% points. Its count includes its share of the bonds, so a formally empty shell has one too.", "Energies are from the Fermi level, and states are counted down to −12 eV, or −17 for Nb 4d, In 5s and In 5p. A shell may have gaps between its marks, so its centre is a mean and needn't be a level. Weight in a distant band can pull a mark far out, and the centre too.", "Densities of states are of both spins, and are converged to about 5%, except beside narrow peaks and in dips. Those at the Fermi level are averaged over about 0.1 eV, so beside a steep edge they take in its tail.", "The rest of the states lies in shells that aren't named, such as most elements' outer s, or in no orbital, as between the atoms. Most metals' empty p shells aren't projected on, so their neighbours' counts and shares take in part of that weight.", "These states are calculated without spin–orbit coupling, which would split In 5p."], "values": {"filled_shells": {"Nb 4d": {"electrons_per_atom": 4.0, "centre_eV": -3.56, "lower_mark_eV": -5.0, "upper_mark_eV": -1.1}, "Rh 4d": {"electrons_per_atom": 8.5, "centre_eV": -2.92, "lower_mark_eV": -4.6, "upper_mark_eV": -1.5}, "In 5s": {"electrons_per_atom": 1.2, "centre_eV": -6.91, "lower_mark_eV": -8.4, "upper_mark_eV": -3.2}, "In 5p": {"electrons_per_atom": 2.5, "centre_eV": -3.68, "lower_mark_eV": -5.9, "upper_mark_eV": -1.1}}, "states_at_the_fermi_level_per_eV_per_atom": 0.25, "mean_states_per_eV_per_atom_in_ranges_from_the_fermi_level": {"−1.5 to 0 eV": 0.38, "−0.3 to 0 eV": 0.21, "0 to 0.3 eV": 0.28, "0 to 1.5 eV": 0.69}, "shares_at_the_fermi_level_percent": {"Rh 4d": 51, "Nb 4d": 25, "In 5p": 9, "In 5s": 1, "the rest": 14}, "states_at_the_fermi_level_per_eV_per_atom_of_its_element": {"Nb 4d": 0.51, "Rh 4d": 0.25, "In 5s": 0.018, "In 5p": 0.18}}, "structure": {"cell": {"a": 4.378, "c": 6.426}, "sites": [["Mg", "1a", 0, 0, 0], ["Mg", "1d", 0.5, 0.5, 0.5], ["Nb", "1b", 0, 0, 0.5], ["Rh", "4i", 0, 0.5, 0.2593], ["In", "1c", 0.5, 0.5, 0]], "relaxed_in": "r²SCAN", "starting_structure": "a guess, made by putting other elements into another crystal's structure, and relaxing or resizing it with learned potentials"}, "ground_state": {"method": "r²SCAN", "program": "our DFT code", "energy_above_hull_meV_per_atom": 0, "magnetic_order": "none"}, "notes_on_the_results": {"notes": ["Within 1.5 eV of the Fermi level the density of states, per eV and atom and averaged over about 0.1 eV, is highest (1.16) at the lower end of that range. Within 1.5 eV of the Fermi level it is lowest (0.19) at −0.20 eV."]}, "run_times": {"this_property": ["Our DFT code, r²SCAN single point with density of states (8 atoms, 384 k-points, 2,250-point k-mesh for the density of states): 33 s on 4 vCPUs (AMD EPYC)."]}}